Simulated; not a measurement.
{"formula": "Nb9W", "space_group": "P2_1/m", "property": "plasma frequency and Fermi velocity", "method": {"name": "r²SCAN", "program": "The DFT code and BoltzTraP2 26.3.1", "known_error": "In our tests on 28 metals, its plasma frequencies missed the measured ones by 13% in the median and were mostly too high, most of all in the magnets Fe and FeSn, at 1.7 and 2.6 times the measured."}, "caution": "Some of these results are doubtful; see the notes after them.", "structure": {"cell": {"a": 8.03, "b": 4.639, "c": 9.898, "beta": 105.51}, "sites": [["Nb", "2e", 0.0483, 0.25, 0.3942], ["Nb", "2e", 0.1497, 0.25, 0.6997], ["Nb", "2e", 0.2438, 0.25, 0.0002], ["Nb", "2e", 0.3509, 0.25, 0.3003], ["Nb", "2e", 0.4496, 0.25, 0.6012], ["Nb", "2e", 0.5493, 0.25, 0.8995], ["Nb", "2e", 0.6539, 0.25, 0.1966], ["Nb", "2e", 0.7505, 0.25, 0.5013], ["Nb", "2e", 0.8551, 0.25, 0.8061], ["W", "2e", 0.95, 0.25, 0.0988]], "relaxed_in": "r²SCAN", "starting_structure": "a guess, made by putting other elements into another crystal's structure, and relaxing or resizing it with learned potentials"}, "values": {"plasma_frequency_eV": null, "rms_fermi_velocity_1e5_m_per_s": null, "resistivity_times_mean_free_path_1e-16_ohm_m2": null}, "ground_state": {"method": "r²SCAN", "program": "dft", "energy_above_hull_meV_per_atom": 7, "magnetic_order": "none"}, "notes_on_the_results": {"notes": ["The sums over the Fermi surface are at 300 K, without spin–orbit coupling. The plasma frequency is Drude's, unscreened. All electrons are taken to have one mean free path λ, which isn't calculated. Correlations that make electrons heavier are left out. The figures below failed a check, so they are only a guide, and aren't given as values.", "The plasma frequency is 5.87 eV at 5° from the normal to the ab plane, 5.72 at 5° from a and 5.63 along b, with a root mean square of 5.74. The root-mean-square velocity is 4.25 × 10⁵ m/s. On their own k-mesh, these sums have 1.24 states per eV and atom at the Fermi level.", "The resistivity times λ is 6.85 × 10⁻¹⁶ Ω m² at 16° from [10−1], 7.14 along b and 7.34 at 4° from [101], with a harmonic mean of 7.10.", "These figures aren't quite converged: between the two densest k-meshes that were used, the lowest, the middle and the highest plasma frequency differ by 0.36, 0.32 and 0.28 eV, and their root mean square by 6%.", "These figures fail our check of the slopes at some points, where the interpolated ones are about 9% too shallow."]}, "run_times": {"this_property": ["r²SCAN single point with band energies, 29 runs (20 atoms, 120 k-points): from 24 s (bands at 63 k-points) to 2.7 min (bands at 664 k-points) on 16 vCPUs, summing to 35 min.", "BoltzTraP2, band interpolation and Boltzmann transport, 4 runs (20 atoms): from 7 s (22 bands, 63 irreducible k-points) to 15 s (24 bands, 1,199 irreducible k-points) on 4 vCPUs (AMD EPYC), summing to 40 s.", "BoltzTraP2, band interpolation and Boltzmann transport, 2 runs (20 atoms, 24 bands): 33 s (3,321 irreducible k-points) and 4.1 min (9,389 irreducible k-points) on 32 vCPUs (AMD EPYC).", "Together these used 12 vCPU-hours."]}}